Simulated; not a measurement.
{"title": "B dissolved in Ti₂N, between its sites and at its vacancies", "series": ["B in conducting nitrides, at vacancies", "B in conducting nitrides, between the sites", "Light impurities in Ti₂N, at N vacancies", "Light impurities in Ti₂N, at Ti vacancies", "Light impurities in Ti₂N, between the sites"], "method": "Plane-wave PAW DFT in VASP 6.6.1, in a neutral periodic cell of the ideal crystal, of fixed size, with no spin–orbit coupling. The supercells have no spin, though PBEsol tested the guest's main structures for a moment. The learned potentials PET-MAD-S 1.6 and PET-OMat-S 1.0 proposed structures and shaped the optimiser's steps, and give none of the values. r²SCAN relaxed them with quicker settings: a coarse 2×2×2 k-mesh, a smearing of 0.2 eV, a cutoff of 400 eV, and softer PAW datasets, some with fewer semicore shells. Those also gave the guest's force constants, by central differences with the host held still. Its final energies are single points at 500 eV, with the recommended or harder datasets, on a 5×5×5 mesh in the coarse mesh's density (Harris's energy), extrapolated from a smearing of 0.1 eV to none. For those each structure was given any symmetry that it had within 0.1 Å, and stretched to those datasets' lattice, which was relaxed at 800 eV. r²SCAN+rVV10, PBEsol and RPBE gave single points at those structures on the coarse mesh, stretched to each one's own lattice (for r²SCAN+rVV10 only to first order, by the pressure), and take r²SCAN's correction for the mesh and its force constants. Each relaxed its own gases and elements.", "search": "Each potential relaxed the guest from starts all over the crystal and within 2.8 Å of each vacancy, and shook the lowest forms. Forms with a neighbour of another element in the vacancy, and the guest at that neighbour's site, were also sought. r²SCAN screened the unlike low ones by single points, and relaxed the likeliest. A lower form can be missed, and the guest meets no other defect or guest. Twenty random cases were searched again, harder and from another seed but with the same potentials. They gave no lower interstitial, and one trap that was 0.04 eV lower. ", "definitions": "A solution energy is that of putting one guest atom in the crystal, in the lowest form found, and is positive where that costs energy. It's static unless it has the zero-point energies, of the guest and the gas alone. At a vacancy the guest may take the empty site or lie beside it, and the removed atom joins its own pure element (N₂ gas; hexagonal close-packed Ti), so those energies are lower in a crystal that is poor in that element, and the sites are not for one equilibrium. A binding energy is that gained when an interstitial guest meets a vacancy that is already there. A solubility is the guests per host atom in equilibrium with 1 bar of each named gas, for an ideal gas and guests that don't meet. Above about −2 it only says how far the guest's activity must fall for the solution to be dilute, and any compound that the guest forms with the host would cap it. Values at a temperature count the guest's own harmonic vibrations and its equivalent places, but not the host's vibrations, expansion, melting or changes of phase, which can be worth a decade or two. A relaxation volume is the defect's swelling of the crystal at a fixed shape: the rise in the cell's pressure times its volume, over the bulk modulus for an even scaling of the perfect crystal. A free crystal's can differ much where the crystal is anisotropic or its atoms shift under pressure, and a small one even in sign. The strain energy is roughly what the even swelling would release, and hasn't been taken off.", "known_errors": "We found no sound measurement for this sort of guest and host, so these values are unchecked. In tests, a still finer mesh moved solution and binding energies by up to 0.07 eV (6%) in eight cases, harder datasets at 600 eV by up to 0.04 eV (1%) in six, and a self-consistent density moved five solution energies by up to 0.03 eV (1%). Seventeen metals' vacancies were within 3% of a second program's. The fine mesh's own correction can be 0.6 eV (20 to 60%), so the other methods, which borrow it, aren't wholly independent. The cell's size wasn't tested. Relaxation volumes come from the coarse mesh, and were up to 12% off for five interstitials, and probably about 20% for copper's vacancy, though one doubtful test gave 50%.", "host": {"name": "Ti₂N", "structure": "anti-rutile", "space_group": "P4_2/mnm (136)", "r²SCAN lattice constants, Å": [4.943, 4.943, 3.028], "r²SCAN bulk modulus, under a uniform stretch with no relaxation, GPa": 217, "supercell": "96 sites, about 12 Å or more from their images", "formation energy, eV per atom": {"r²SCAN": -1.45, "r²SCAN+rVV10": -1.51, "PBEsol": -1.47, "RPBE": -1.18}, "r²SCAN mean Bader charges, e": {"Ti": 1.01, "N": -2.02}}, "forms": {"as an interstitial": {"solution energy, eV": {"from α-rhombohedral B": {"static": {"r²SCAN": 0.56, "r²SCAN+rVV10": 0.55, "PBEsol": 0.55, "RPBE": 0.59}}, "from B₂H₆, leaving H₂": {"static": {"r²SCAN": 0.69, "r²SCAN+rVV10": 0.58, "PBEsol": 0.61, "RPBE": 0.73}, "with zero-point energies": {"r²SCAN": 0.36, "r²SCAN+rVV10": 0.25, "PBEsol": 0.29, "RPBE": 0.41}}}, "agreement": "r²SCAN, r²SCAN+rVV10, PBEsol and RPBE put the static solution energy from α-rhombohedral B from 0.55 to 0.59 eV, a spread of 7% of r²SCAN's value.", "log₁₀ of the solubility in this form": {"under B₂H₆ and H₂": {"100 °C": {"r²SCAN": -1.4, "r²SCAN+rVV10": -0.1, "PBEsol": -0.8, "RPBE": -2.3}, "400 °C": {"r²SCAN": 1.7, "r²SCAN+rVV10": 2.5, "PBEsol": 1.8, "RPBE": 1.2}, "800 °C": {"r²SCAN": 3.4, "r²SCAN+rVV10": 3.8, "PBEsol": 3.2, "RPBE": 3.0}}}, "r²SCAN's lowest form": {"form": "The guest lies 1.78 Å from the nearest site, which is one of Ti.", "guest's nearest atoms' distances, Å": {"Ti": [2.03, 2.03, 2.23, 2.23, 2.23, 2.23], "N": [2.57, 2.57]}, "guest's Bader charge, e": -1.66, "guest's Bader volume, Å³": 12.9, "quanta of the guest's vibrations, meV": [54, 77, 99], "relaxation volume, Å³": 5.3, "strain energy of the fixed cell, eV": 0.02, "atoms around the guest (x y z from it, Å)": "Ti -1.67 1.16 0.00; Ti 1.67 -1.16 0.00; Ti 0.96 1.39 -1.46; Ti -0.96 -1.39 1.46; Ti 0.96 1.39 1.46; Ti -0.96 -1.39 -1.46; N -0.04 2.57 0.00; N 0.04 -2.57 0.00; N -2.52 0.02 -1.52; N 2.52 -0.02 1.52; N 2.52 -0.02 -1.52; N -2.52 0.02 1.52"}, "other low forms": [{"static energy over that form, eV": {"r²SCAN": 0.04, "r²SCAN+rVV10": 0.07, "PBEsol": 0.22, "RPBE": 0.07}, "in r²SCAN": {"form": "The guest is on a site of N, 0.04 Å from its centre. An atom of N (3.0 Å from the guest) lies off the sites, or shares one.", "guest's nearest atoms' distances, Å": {"Ti": [2.13, 2.14, 2.15, 2.16, 2.16, 2.17]}, "guest's Bader charge, e": -2.23, "guest's Bader volume, Å³": 15.8, "quanta of the guest's vibrations, meV": [67, 80, 85], "relaxation volume, Å³": 7.9, "strain energy of the fixed cell, eV": 0.04, "atoms around the guest (x y z from it, Å)": "Ti -1.52 1.48 0.00; Ti -0.96 -1.05 -1.59; Ti 1.66 -1.37 0.08; Ti 0.92 1.13 1.60; Ti -0.96 -1.06 1.62; Ti 1.01 1.07 -1.60; N 2.52 0.00 1.55; N 0.03 0.00 -3.06; N 0.03 0.01 3.08"}}, {"static energy over that form, eV": {"r²SCAN": 0.07, "r²SCAN+rVV10": 0.09, "PBEsol": 0.21, "RPBE": 0.1}, "in r²SCAN": {"form": "The guest is on a site of N, 0.18 Å from its centre. An atom of N (2.6 Å from the guest) lies off the sites, or shares one.", "guest's nearest atoms' distances, Å": {"Ti": [2.09, 2.09, 2.09, 2.18, 2.22, 2.22], "N": [2.6]}, "guest's Bader charge, e": -2.15, "guest's Bader volume, Å³": 15.3, "quanta of the guest's vibrations, meV": [70, 83, 84], "relaxation volume, Å³": 7.4, "strain energy of the fixed cell, eV": 0.03, "atoms around the guest (x y z from it, Å)": "Ti -0.92 0.90 -1.64; Ti -0.92 0.90 1.64; Ti 1.63 1.31 0.00; Ti -1.56 -1.53 0.00; Ti 0.99 -1.31 -1.50; Ti 0.99 -1.31 1.50; N 0.09 -2.59 0.00; N 0.09 -0.17 -3.05; N 0.09 -0.17 3.05"}}]}, "at the N vacancy": {"lone vacancy's formation energy, eV": {"r²SCAN": 4.51, "r²SCAN+rVV10": 4.68, "PBEsol": 4.7, "RPBE": 3.74}, "solution energy, with the making of the vacancy, eV": {"from α-rhombohedral B": {"static": {"r²SCAN": 3.13, "r²SCAN+rVV10": 3.3, "PBEsol": 3.41, "RPBE": 2.48}}, "from B₂H₆, leaving H₂": {"static": {"r²SCAN": 3.26, "r²SCAN+rVV10": 3.34, "PBEsol": 3.46, "RPBE": 2.62}, "with zero-point energies": {"r²SCAN": 2.93, "r²SCAN+rVV10": 3.01, "PBEsol": 3.14, "RPBE": 2.3}}}, "binding energy, eV": {"static": {"r²SCAN": 1.94, "r²SCAN+rVV10": 1.92, "PBEsol": 1.85, "RPBE": 1.85}, "with zero-point energies": {"r²SCAN": 1.94, "r²SCAN+rVV10": 1.92, "PBEsol": 1.85, "RPBE": 1.85}}, "agreement": "r²SCAN, r²SCAN+rVV10, PBEsol and RPBE put the static binding energy from 1.85 to 1.94 eV, a spread of 5% of r²SCAN's value.", "log₁₀ of the vacancies per host atom that would trap half of the guests": {"100 °C": {"r²SCAN": -26.0, "r²SCAN+rVV10": -25.9, "PBEsol": -25.1, "RPBE": -25.0}, "400 °C": {"r²SCAN": -14.1, "r²SCAN+rVV10": -14.1, "PBEsol": -13.9, "RPBE": -13.6}, "800 °C": {"r²SCAN": -8.6, "r²SCAN+rVV10": -8.6, "PBEsol": -8.7, "RPBE": -8.3}}, "in r²SCAN": {"form": "The guest is on a site of N, 0.0 Å from its centre.", "guest's nearest atoms' distances, Å": {"Ti": [2.13, 2.13, 2.16, 2.16, 2.16, 2.16]}, "guest's Bader charge, e": -2.33, "guest's Bader volume, Å³": 16.3, "quanta of the guest's vibrations, meV": [66, 81, 84], "relaxation volume, Å³": 5.9, "strain energy of the fixed cell, eV": 0.02, "atoms around the guest (x y z from it, Å)": "Ti 1.51 1.51 0.00; Ti -1.51 -1.51 0.00; Ti 1.02 -1.02 -1.61; Ti -1.02 1.02 -1.61; Ti 1.02 -1.02 1.61; Ti -1.02 1.02 1.61; N 0.00 0.00 -3.07; N 0.00 0.00 3.07"}}, "at the Ti vacancy": {"lone vacancy's formation energy, eV": {"r²SCAN": 3.83, "r²SCAN+rVV10": 3.98, "PBEsol": 4.06, "RPBE": 3.44}, "solution energy, with the making of the vacancy, eV": {"from α-rhombohedral B": {"static": {"r²SCAN": 4.18, "r²SCAN+rVV10": 4.26, "PBEsol": 4.21, "RPBE": 3.86}}, "from B₂H₆, leaving H₂": {"static": {"r²SCAN": 4.31, "r²SCAN+rVV10": 4.29, "PBEsol": 4.26, "RPBE": 4.0}, "with zero-point energies": {"r²SCAN": 3.96, "r²SCAN+rVV10": 3.95, "PBEsol": 3.92, "RPBE": 3.66}}}, "binding energy, eV": {"static": {"r²SCAN": 0.21, "r²SCAN+rVV10": 0.27, "PBEsol": 0.4, "RPBE": 0.18}, "with zero-point energies": {"r²SCAN": 0.23, "r²SCAN+rVV10": 0.29, "PBEsol": 0.42, "RPBE": 0.2}}, "agreement": "r²SCAN, r²SCAN+rVV10, PBEsol and RPBE put the static binding energy from 0.18 to 0.40 eV, a spread of 105% of r²SCAN's value.", "log₁₀ of the vacancies per host atom that would trap half of the guests": {"100 °C": {"r²SCAN": -3.3, "r²SCAN+rVV10": -4.3, "PBEsol": -6.2, "RPBE": -3.0}, "400 °C": {"r²SCAN": -1.8, "r²SCAN+rVV10": -2.4, "PBEsol": -3.7, "RPBE": -1.7}, "800 °C": {"r²SCAN": -1.1, "r²SCAN+rVV10": -1.5, "PBEsol": -2.4, "RPBE": -1.0}}, "in r²SCAN": {"form": "The guest lies 1.31 Å from the nearest site, which is one of Ti. Site with no atom of its own within 0.7 Å: Ti (1.3 Å from the guest).", "guest's nearest atoms' distances, Å": {"N": [1.54]}, "guest's Bader charge, e": -0.36, "guest's Bader volume, Å³": 11.7, "quanta of the guest's vibrations, meV": [55, 57, 78], "relaxation volume, Å³": -2.6, "strain energy of the fixed cell, eV": 0.0, "atoms around the guest (x y z from it, Å)": "N -0.05 -1.54 0.00; Ti -1.30 -0.84 -1.57; Ti -1.30 -0.84 1.57; Ti -1.64 1.56 0.00; Ti 0.80 2.00 1.49; Ti 0.80 2.00 -1.49; N 2.33 0.62 -1.56; N 2.33 0.62 1.56; N -0.22 3.09 0.00; N -2.72 0.65 1.53; N -2.72 0.65 -1.53; Ti 0.85 -2.77 -1.47; Ti 0.85 -2.77 1.47; Ti 1.28 -0.34 -3.06; Ti 1.28 -0.34 3.06"}}}, "run_times": ["a perfect crystal, relaxed in r²SCAN in VASP, 4 runs (2 to 12 atoms): 251 to 733 s each on 32 vCPUs (AMD EPYC, Intel Xeon).", "a perfect crystal, relaxed in PBEsol in VASP, 3 runs (2 to 12 atoms): 151 to 274 s each on 32 vCPUs (AMD EPYC, Intel Xeon).", "a perfect crystal, relaxed in RPBE in VASP, 3 runs (2 to 12 atoms): 138 to 356 s each on 32 vCPUs (AMD EPYC).", "a perfect crystal, relaxed in r²SCAN+rVV10 in VASP, 3 runs (2 to 12 atoms): 262 to 599 s each on 32 vCPUs (AMD EPYC, Intel Xeon).", "a reference gas, relaxed in r²SCAN in VASP, with its vibrations, 3 runs (2 to 8 atoms): 197 to 926 s each on 16 vCPUs (AMD EPYC).", "a reference gas, relaxed in PBEsol in VASP, with its vibrations, 3 runs (2 to 8 atoms): 131 to 347 s each on 16 vCPUs (AMD EPYC).", "a reference gas, relaxed in RPBE in VASP, with its vibrations, 3 runs (2 to 8 atoms): 90 to 338 s each on 16 vCPUs (AMD EPYC).", "a reference gas, relaxed in r²SCAN+rVV10 in VASP, with its vibrations, 3 runs (2 to 8 atoms): 550 to 2,376 s each on 16 vCPUs (AMD EPYC).", "single points in r²SCAN and r²SCAN+rVV10 in VASP, with Bader charges by critic2, and r²SCAN's levels on the fine mesh, 10 runs (95 to 97 atoms): 2,762 to 12,963 s each on 32 vCPUs (AMD EPYC, Intel Xeon).", "a PBEsol single point in VASP, on the coarse mesh, 10 runs (95 to 97 atoms): 456 to 658 s each on 16 vCPUs (AMD EPYC, Intel Xeon).", "a RPBE single point in VASP, on the coarse mesh, 10 runs (95 to 97 atoms): 632 to 1,399 s each on 16 vCPUs (AMD EPYC, Intel Xeon).", "a search for forms and paths with the learned potential PET-MAD-S 1.6, which only proposes structures (97 atoms): 365 s on 8 vCPUs (Intel Xeon).", "a search for forms and paths with the learned potential PET-OMat-S 1.0, which only proposes structures (97 atoms): 385 s on 8 vCPUs (AMD EPYC).", "the choice of the next runs, with any further paths from the learned potential PET-MAD-S 1.6, 4 runs: 2 to 3 s each on 4 vCPUs (AMD EPYC).", "a r²SCAN single point in VASP, to screen a proposed structure, 35 runs (95 to 97 atoms): 554 to 1,301 s each on 16 vCPUs (AMD EPYC, Intel Xeon).", "a r²SCAN relaxation in VASP, with the guest's force constants, 5 runs (96 to 97 atoms): 1,866 to 2,906 s each on 32 vCPUs (AMD EPYC, Intel Xeon).", "a r²SCAN search for a saddle in VASP, with the guest's force constants and a descent to its ends, 2 runs (97 atoms): 2,022 to 7,314 s each on 32 vCPUs (AMD EPYC).", "PBEsol single points in VASP, with and without spin, 4 runs (96 to 97 atoms): 1,456 to 2,013 s each on 16 vCPUs (AMD EPYC).", "a search for single sites' forms with the learned potential PET-MAD-S 1.6, which only proposes structures, 2 runs (95 atoms): 283 to 437 s each on 4 vCPUs (AMD EPYC, Intel Xeon).", "a search for single sites' forms with the learned potential PET-OMat-S 1.0, which only proposes structures, 2 runs (95 atoms): 299 to 453 s each on 4 vCPUs (AMD EPYC).", "a r²SCAN relaxation in VASP, 2 runs (95 atoms): 684 to 1,169 s each on 32 vCPUs (AMD EPYC, Intel Xeon).", "a search for the guest's forms at a vacancy with the learned potential PET-MAD-S 1.6, which only proposes structures, 4 runs (96 atoms): 100 to 171 s each on 8 vCPUs (Intel Xeon).", "a search for the guest's forms at a vacancy with the learned potential PET-OMat-S 1.0, which only proposes structures, 2 runs (96 atoms): 74 to 141 s each on 8 vCPUs (Intel Xeon)."]}